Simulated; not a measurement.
{"material": "Pmc2₁ AlInN₂(010) [wurtzite (10-10)] on P-3m1 HfS₂(0001)", "family": "junctions of semiconductors and insulators", "design": {"substrate": "HfS2", "film": "AlInN2", "fit": 1}, "method": "One abrupt interface between two stoichiometric slabs in vacuum, at 0 K, with the film strained to the substrate. Indices are on the axes of each space group's standard setting. Each crystal was relaxed beforehand in r²SCAN+rVV10 in VASP. The learned potential PET-MAD ranked its faces and endings, and with D3 chose the arrangement, and but for magnetic metals and some other magnets set the film's thinning and inner displacements and each slab's far face, which DFT holds as they are. r²SCAN+rVV10 in our DFT code (PAW, 480 eV, dipole correction) relaxed up to 6 Å on each side of the interface, and the same atoms of each slab alone, for up to three pairs of endings. The values are those of the pair with the highest work of separation less the cost of its two cuts, which is the potential's less what the bare slabs gain in DFT. Band edges are those of the unstrained bulk crystals in HSE06, plus any spin–orbit shift from r²SCAN in VASP, lined up by the atoms' potentials in each slab's middle, and followed to the interface along any field there.", "check_against_measurements": {"summary": "The valence offsets were compared with published measurements on 103 pairs, whatever face was measured, and the conduction offsets on 40, many of them derived from measured gaps. They were 0.91 and 0.93 eV off (root mean square). Half of the valence offsets were within 0.38 eV, but 19 missed by over 1 eV, and the worst by 3.9 eV. Sorted afterwards, those with a face that is said to be made neutral by a partly filled plane, or with a warning of a field, did no better than predicting no change, and those with a gap of over 6 eV were about 1.2 eV off. The work and the dipole are unchecked. About a fifth of the library was added after this comparison: most of its magnets, ordered alloys and semimetals, every crystal of over 24 atoms, and those with Pr, Nd or a noble gas.", "properties": {"valence offset": {"bar": "missed, with a mean error in a change of 0.92 eV, against a bar of 0.35 and 1.76 for predicting no change", "least_change_taken_as_resolved": "0.95 eV"}, "conduction offset": {"bar": "missed, with a mean error in a change of 0.70 eV, against a bar of 0.35 and 1.42 for predicting no change", "least_change_taken_as_resolved": "0.95 eV"}}}, "warnings": ["Under this face, AlInN₂'s ordered cell has planes with unlike shares of In and Al, where a random alloy's are alike. So its bare levels and the values belong to this ordering and ending, and needn't be the alloy's.", "AlInN₂ is a small ordered cell, which stands for a crystal whose mixed atoms are usually disordered. Its gap and band edges may differ from a random one's by a few tenths of an eV.", "Nothing tests how far the two crystals would react in time, or whether this interface could be grown. Other faces, endings or oxygen contents can give very different values."], "substrate": {"formula": "HfS2", "space_group": "P-3m1", "lattice_lengths_A": [3.63, 3.63, 5.885], "face": "(0001)", "cells_in_the_ending": 1, "outer_planes_before_relaxing": "S, Hf at 1.4 Å, S at 2.9 Å", "on_the_relaxed_bare_face": "each element's outermost atom lies at a depth of 0.0 Å for S and 1.4 Å for Hf", "hse06_gap_eV": 1.85, "r2scan_rvv10_gap_without_spin_orbit_coupling_eV": 1.33, "spin_orbit_coupling_included": true, "bare_ionisation_energy_eV": 6.81, "bare_electron_affinity_eV": 4.96}, "film": {"formula": "AlInN2", "space_group": "Pmc2_1", "lattice_lengths_A": [3.288, 5.762, 5.368], "face": "(010)", "cells_in_the_ending": 1, "outer_planes_before_relaxing": "InN, AlN at 1.0 Å, AlN at 2.7 Å", "on_the_relaxed_bare_face": "each element's outermost atom lies at a depth of 0.0 Å for N, 0.2 Å for In and 0.8 Å for Al", "note": "The lattice lengths are the unstrained crystal's, and the bare levels the strained film's.", "hse06_gap_eV": 2.51, "r2scan_rvv10_gap_without_spin_orbit_coupling_eV": 1.75, "spin_orbit_coupling_included": true, "bare_ionisation_energy_eV": 6.1, "bare_electron_affinity_eV": 3.58}, "fit": "2 cells of AlInN₂(010) on 3 of HfS₂(0001), with [101] along [1-100], in 34.2 Å² and 100 atoms; the film is strained by +1.4% and −4.4% in the plane and +1.2% along its normal", "values": {"valence_offset_eV": 0.57, "conduction_offset_eV": 1.24, "work_of_separation_J_per_m2": 0.55, "shortest_distance_across_A": 2.72, "interface_dipole_eV": -0.14, "alignment": "staggered (type II), with the lower conduction edge in HfS₂ and the higher valence edge in AlInN₂"}, "standard_errors": {}, "definitions": {"valence_offset_eV": "The film's valence edge less the substrate's.", "conduction_offset_eV": "The film's conduction edge less the substrate's.", "work_of_separation_J_per_m2": "The energy to part the interface into two relaxed slabs, with the film still strained.", "shortest_distance_across_A": "The shortest distance between an atom of the substrate and one of the film.", "interface_dipole_eV": "How far joining raises the film's levels against the substrate's, from where a common vacuum level puts them."}, "search": ["the learned potential PET-MAD, with D3's dispersion, relaxed 32 placings, and has a work of separation of 0.61 J/m² for this one", "HfS₂ ends, before relaxing and in one cell of its face, in S, Hf at 1.4 Å, S at 2.9 Å", "AlInN₂ ends, before relaxing and in one cell of its face, in InN, AlN at 1.0 Å, AlN at 2.7 Å", "AlInN₂'s indices are on its ordered cell's axes, and its (010) is the (10-10) face of its parent wurtzite"], "other_endings": [], "bonding": "shortest distance across 2.72 Å (N–S, the film's atom first); contacts within 1.17 times their covalent radii and 0.7 Å of both atoms' shortest: In–S 5.8 per nm² at 2.81–2.84 Å", "structure": {"cell_A": [[0.0, 6.287, 0.0], [-5.445, -3.144, 0.0], [0.0, 0.0, 57.6]], "symbols": "S Hf S S Hf S S Hf S S Hf S S Hf S S Hf S S Hf S S Hf S S Hf S S Hf S S Hf S S Hf S In N Al N N Al N In In N Al N N Al N In In N Al N N Al N In In N Al N N Al N In In N Al N N Al N In In N Al N N Al N In In N Al N N Al N In In N Al N N Al N In", "substrate_atoms": 36, "positions_from_the_learned_potential_A": [[-1.82, 1.04, 6.65], [-3.64, -0.01, 8.09], [-3.63, 2.09, 9.52], [-1.81, 1.05, 12.53], [-3.63, 0.0, 13.97], [-3.63, 2.1, 15.4], [-1.81, 1.05, 18.42], [-3.63, 0.0, 19.85], [-3.63, 2.1, 21.29], [-1.76, 1.02, 24.25], [-3.63, 0.05, 25.63], [-3.61, 2.09, 27.11], [-3.63, 4.18, 6.65], [-0.01, 6.27, 8.09], [-0.0, 2.09, 9.52], [-3.63, -2.1, 12.53], [0.0, 0.0, 13.97], [-5.44, -1.05, 15.4], [-3.63, -2.1, 18.42], [0.0, 0.0, 19.85], [-5.44, -1.05, 21.29], [-3.65, -2.09, 24.25], [-5.41, 3.12, 25.71], [-5.42, -1.0, 27.11], [-0.0, 4.18, 6.65], [-1.82, 3.13, 8.09], [-1.82, 5.23, 9.52], [-0.0, 4.19, 12.53], [-1.81, 3.14, 13.97], [-1.81, 5.24, 15.4], [-0.0, 4.19, 18.42], [-1.81, 3.14, 19.85], [-1.81, 5.24, 21.29], [-0.02, 4.21, 24.24], [-1.85, 3.12, 25.64], [-1.85, 5.21, 27.17], [-1.5, 0.48, 50.76], [-2.52, -1.27, 50.95], [-1.41, 3.79, 50.11], [-2.34, 2.17, 49.84], [-0.98, 4.54, 48.35], [-0.04, 6.16, 48.11], [-3.84, 2.72, 47.24], [-2.75, 4.6, 47.2], [-1.4, 0.66, 45.17], [-2.49, -1.23, 45.11], [-1.4, 3.81, 44.19], [-2.34, 2.18, 44.02], [-0.98, 4.54, 42.51], [-0.04, 6.16, 42.34], [-3.85, 2.7, 41.43], [-2.76, 4.59, 41.36], [-1.4, 0.66, 39.34], [-2.49, -1.23, 39.27], [-1.4, 3.81, 38.36], [-2.34, 2.18, 38.18], [-0.98, 4.54, 36.68], [-0.04, 6.16, 36.5], [-3.85, 2.7, 35.59], [-2.76, 4.59, 35.53], [-1.4, 0.67, 33.51], [-2.48, -1.21, 33.45], [-1.4, 3.8, 32.55], [-2.35, 2.18, 32.39], [-0.95, 4.52, 30.84], [-0.02, 6.18, 30.64], [-3.81, 2.78, 29.85], [-2.76, 4.57, 29.78], [-4.23, 2.05, 50.76], [-5.24, 0.3, 50.95], [-4.13, -0.92, 50.11], [-5.07, -2.55, 49.84], [-3.7, -0.18, 48.35], [-2.76, 1.44, 48.11], [-1.12, 1.15, 47.24], [-0.03, 3.03, 47.2], [-4.12, 2.23, 45.17], [-5.21, 0.35, 45.11], [-4.12, -0.91, 44.19], [-5.06, -2.53, 44.02], [-3.7, -0.18, 42.51], [-2.76, 1.45, 42.34], [-1.13, 1.13, 41.43], [-0.04, 3.02, 41.36], [-4.12, 2.23, 39.34], [-5.21, 0.35, 39.27], [-4.12, -0.91, 38.36], [-5.06, -2.53, 38.18], [-3.7, -0.18, 36.68], [-2.76, 1.45, 36.5], [-1.13, 1.13, 35.59], [-0.04, 3.02, 35.53], [-4.13, 2.24, 33.51], [-5.21, 0.35, 33.45], [-4.12, -0.91, 32.55], [-5.06, -2.54, 32.39], [-3.72, -0.17, 30.83], [-2.77, 1.47, 30.64], [-1.17, 1.08, 29.85], [-0.13, 2.84, 29.87]], "relaxed_positions_A": [[-1.82, 1.04, 6.65], [-3.64, -0.01, 8.09], [-3.63, 2.09, 9.52], [-1.81, 1.05, 12.53], [-3.63, 0.0, 13.97], [-3.63, 2.1, 15.4], [-1.81, 1.05, 18.42], [-3.63, 0.0, 19.85], [-3.63, 2.1, 21.29], [-1.77, 1.03, 24.28], [-3.64, 0.08, 25.69], [-3.62, 2.11, 27.17], [-3.63, 4.18, 6.65], [-0.01, 6.27, 8.09], [-0.0, 2.09, 9.52], [-3.63, -2.1, 12.53], [0.0, 0.0, 13.97], [-5.44, -1.05, 15.4], [-3.63, -2.1, 18.42], [0.0, 0.0, 19.85], [-5.44, -1.05, 21.29], [-3.64, -2.06, 24.28], [-5.4, 3.14, 25.73], [-5.43, -1.0, 27.13], [-0.0, 4.18, 6.65], [-1.82, 3.13, 8.09], [-1.82, 5.23, 9.52], [0.0, 4.19, 12.53], [-1.81, 3.14, 13.97], [-1.81, 5.24, 15.4], [0.0, 4.19, 18.42], [-1.81, 3.14, 19.85], [-1.81, 5.24, 21.29], [-0.03, 4.21, 24.27], [-1.87, 3.13, 25.68], [-1.84, 5.23, 27.2], [-1.5, 0.47, 50.76], [-2.51, -1.27, 50.95], [-1.4, 3.79, 50.11], [-2.34, 2.16, 49.84], [-0.97, 4.53, 48.36], [-0.04, 6.15, 48.12], [-3.84, 2.71, 47.25], [-2.75, 4.6, 47.2], [-1.39, 0.66, 45.17], [-2.48, -1.23, 45.11], [-1.39, 3.81, 44.2], [-2.33, 2.18, 44.02], [-0.98, 4.54, 42.51], [-0.03, 6.16, 42.34], [-3.84, 2.7, 41.43], [-2.76, 4.59, 41.36], [-1.39, 0.66, 39.34], [-2.48, -1.23, 39.28], [-1.39, 3.81, 38.36], [-2.33, 2.18, 38.19], [-0.98, 4.54, 36.68], [-0.03, 6.16, 36.51], [-3.84, 2.7, 35.59], [-2.76, 4.59, 35.53], [-1.39, 0.67, 33.5], [-2.48, -1.22, 33.44], [-1.4, 3.8, 32.55], [-2.34, 2.18, 32.37], [-0.95, 4.51, 30.84], [-0.03, 6.16, 30.63], [-3.81, 2.77, 29.8], [-2.76, 4.57, 29.77], [-4.22, 2.05, 50.76], [-5.23, 0.3, 50.95], [-4.12, -0.92, 50.11], [-5.06, -2.55, 49.84], [-3.69, -0.18, 48.36], [-2.76, 1.44, 48.12], [-1.11, 1.14, 47.25], [-0.02, 3.03, 47.2], [-4.12, 2.23, 45.17], [-5.2, 0.34, 45.11], [-4.11, -0.91, 44.2], [-5.06, -2.54, 44.02], [-3.7, -0.18, 42.51], [-2.75, 1.45, 42.34], [-1.12, 1.13, 41.43], [-0.04, 3.02, 41.36], [-4.12, 2.23, 39.34], [-5.2, 0.34, 39.28], [-4.11, -0.91, 38.36], [-5.06, -2.54, 38.19], [-3.7, -0.18, 36.68], [-2.75, 1.45, 36.51], [-1.12, 1.13, 35.59], [-0.04, 3.02, 35.53], [-4.12, 2.23, 33.51], [-5.2, 0.34, 33.44], [-4.11, -0.92, 32.55], [-5.05, -2.54, 32.36], [-3.72, -0.18, 30.83], [-2.77, 1.46, 30.63], [-1.18, 1.05, 29.82], [-0.14, 2.82, 29.89]], "largest_force_eV_per_A": 0.027}, "run_times": ["structure search with the learned potential PET-MAD and D3 (100 atoms): 165 s on 16 vCPUs (AMD EPYC).", "r²SCAN+rVV10 potentials and edges of a bulk crystal in our DFT code, 2 runs (3 to 8 atoms): 5 s each on 16 vCPUs (AMD EPYC).", "HSE06 band edges of a bulk crystal in our DFT code, 2 runs (3 to 8 atoms): 8 to 9 s each on 16 vCPUs (AMD EPYC).", "r²SCAN+rVV10 relaxation of a slab in our DFT code, 3 runs (36 to 100 atoms): 23 to 479 s each on 16 vCPUs (AMD EPYC, Intel Xeon).", "r²SCAN+rVV10 single point of a slab in our DFT code, 3 runs (36 to 100 atoms): 28 to 117 s each on 16 vCPUs (AMD EPYC, Intel Xeon)."]}